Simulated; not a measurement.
{"reaction": "Ni(acac)2 + HN(CH3)2 → Ni(N(CH3)2)(acac) + Hacac", "what": "Protolysis in the gas: the N(CH3)2 of HN(CH3)2 takes the place of acac on Ni, and that leaves with its H.", "abbreviations": {"Hacac": "acetylacetone (enol), C5H8O2", "acac": "acetylacetonate, C5H7O2"}, "about": "One reaction of two uncharged molecules in the gas. The first is a precursor for atomic layer or chemical vapour deposition, a fragment of one or the product of its earlier exchanges, and the other a co-reactant, etchant, by-product or radical that it may meet. Such reactions run where doses overlap, and are only analogues of those on a surface. The reaction was listed by rule, so the same pair may react faster in another way, and its molecules may never have been made. Each is taken as a monomer, though some, such as BH3 and many of Al's, dimerise. Formulas show which atoms are joined, and no multiple bonds.", "method": {"program": "PySCF 2.15.1, in Gaussian basis sets with density fitting. Elements beyond Kr have scalar-relativistic core potentials, and lighter ones no relativity.", "search": "The learned potential OrbMol-v2 searched each molecule's shapes, conformers and spins. It sought the path from random guesses with the bonds half made, and by drawing the free molecules together, and followed each saddle down on both sides. Isomers of one complex are taken to interconvert freely.", "structures": "The lowest few forms of each molecule and the lowest path's saddles were relaxed in ωB97X-D3(BJ), in def2-TZVP with def2-SVP on C and H. So were that path's intermediates, and the reactants' complex and the deepest one where the potential binds them by over 34 kJ/mol, in one whole spin. That functional also gave the harmonic vibrations (by finite differences), the dipoles, the Mayer bond orders and the Hirshfeld charges, whose free atoms are spherical, spin-restricted Hartree–Fock ones. A structure that is marked as repeated is ωB97X-V's instead, as are its vibrations.", "energies": "Single points on those structures in def2-TZVPD, with no counterpoise correction. ωB97M-V is the main method, and each molecule has the spin that is lowest in it. Open shells are unrestricted, and so is a singlet saddle, pair's complex or molecule with a partly filled d shell, where ωB97X-D3(BJ) finds that lower. Those states were tested for stability only in that functional, from which the others start. The d⁰ molecules of Cr, Ru and Os were tested too, unless a doubt says otherwise, but are taken as open shells only where all four functionals prefer that by 8 kJ/mol or more, since exact exchange favours it. Other singlet molecules are restricted and untested. r²SCAN has no exact exchange, and usually puts barriers too low. Spin–orbit coupling is left out, but for the levels of free O, OH and halogen atoms, which are from separate first-order PBE0 runs in our DFT code.", "thermal_terms": "Ideal gases at 1 bar, of rigid rotors with unscaled harmonic vibrations, each in one conformer. The entropy of modes under about 100 cm⁻¹ is damped by Grimme's formula. All the methods share these terms.", "rates": "Transition-state theory from the free reactants over each saddle, with Eckart's tunnelling. That is in series with their meeting, as hard spheres 5 Å across, and with the products' parting, by detailed balance with such a meeting (or for a single product, with its falling apart at kT/h). They're forward rates, in the limit of high pressure, with any complex in a steady state. An error of 10 kJ/mol changes one eightfold at 300 °C. The shared entropies' error can be tenfold too, and isn't in the spread."}, "known_errors": ["Against measurements on small molecules, ωB97M-V missed three of our five marks. Its reaction enthalpies are off by 7 kJ/mol on average (8%) in 27 cases with no transition metal, which passed, and by 20 (24%) in 14 with one, which missed. Its 16 rates of abstraction are off threefold on average, which passed. Its 12 other rates are off twentyfold, and their changes between like cases by 106%, which missed. The worst are its only two of transition metals: Ti(NMe2)4 with NH3 is ten million times too slow, for no known reason, and Fe(CO)4 with H2, which changes spin, 20,000 times too fast. Its 20 activation energies are off by 7 kJ/mol (42%), which missed. In that order CCSD(T), which lacks that Ti case, is off by 6%, 16%, elevenfold, eightfold and 21%. Four more cases have no calculated rate. Nearly all the rates are of silanes and germanes, and none is of Mo, W, Ru, Rh or Ir, nor of an exchange between centres, a silylation, an addition to an oxo or a transfer of O.", "In 47 random cases with a rate, most of them small, a separate search from other random starts gave one over ten times higher in 1 (2%), by 300,000 times, and over ten times lower in 2.", "DFT refines only the potential's lowest saddle for a stage, unless that fails. "], "molecules": {"Ni(acac)2": {"spin": "triplet", "other_spins_over_it_kJ_mol": {"singlet": {"ωB97M-V": 2.5, "PW6B95-D3(BJ)": -3.7, "PBE0-D3(BJ)": 3.9, "r²SCAN-D4": -16.6}}, "charges_e": ["Ni +0.42"], "dipole_D": 0.79, "symmetry_number": 2}, "HN(CH3)2": {"spin": "singlet", "reacting_bonds": ["H–N 1.01 Å, order 0.98"], "dipole_D": 1.07, "symmetry_number": 1}, "Ni(N(CH3)2)(acac)": {"spin": "triplet", "other_spins_over_it_kJ_mol": {"singlet, as one determinant that mixes spins (⟨S²⟩ is 0.52 in ωB97M-V), so the pure spin's gap can be twice this": {"ωB97M-V": 32.3, "PW6B95-D3(BJ)": 29.1, "PBE0-D3(BJ)": 32.7, "r²SCAN-D4": 22.3}}, "reacting_bonds": ["Ni–N 1.79 Å, order 1.06"], "charges_e": ["Ni +0.32"], "dipole_D": 1.13, "symmetry_number": 1}, "Hacac": {"spin": "singlet", "reacting_bonds": ["H–O 1.01 Å, order 0.86"], "dipole_D": 3.23, "symmetry_number": 1}}, "reaction_enthalpy_at_298_K_kJ_mol": {"ωB97M-V": 116.8, "PW6B95-D3(BJ)": 109.3, "PBE0-D3(BJ)": 104.1, "r²SCAN-D4": 94.0, "range": "22.8 kJ/mol, 21% of their mean size", "signs": "agree"}, "of_which_zero_point_kJ_mol": -2.3, "reaction_entropy_at_298_K_J_mol_K": 16.2, "ωB97M-V_reaction_free_energy_at_1_bar_kJ_mol": {"100 °C": 110.6, "200 °C": 108.8, "300 °C": 106.8, "400 °C": 104.9}, "paths": [{"whole_spin": "triplet", "tries": 72, "path": "The lowest found. A lower one may exist.", "stages": [{"no_barrier": "On the potential the free products can fall together into the reactants' complex with no barrier. ωB97X-D3(BJ) single points at 18 places on that approach, from -9 to -209 kJ/mol over those molecules in their lowest spins, show none over 4 kJ/mol, though one between two of them wouldn't show, and that functional and basis tend to bind more than ωB97M-V does."}]}], "rates": {"no_saddle": "The methods enter only by the reaction's free energy, so their agreement says nothing of the rate's error.", "°C": [100, 200, 300, 400], "log10_rate_constant_cm3_per_molecule_and_s": {"ωB97M-V": [-25.1, -21.5, -19.2, -17.6], "PW6B95-D3(BJ)": [-24.0, -20.7, -18.5, -17.0], "PBE0-D3(BJ)": [-23.3, -20.1, -18.1, -16.6], "r²SCAN-D4": [-21.9, -19.0, -17.1, -15.8], "range": [3.2, 2.5, 2.1, 1.8]}, "ωB97M-V_log10_chance_per_collision": [-15.6, -12.1, -9.9, -8.3], "ωB97M-V_limited_at_300_°C_by": "the products' parting, so this is only a ceiling, and the need to line up can make the real rate far lower"}, "doubts": ["Some of these results are doubtful; see the notes after them."], "notes_on_the_results": {"doubts": ["Ni(acac)2 is lower as a singlet in PW6B95-D3(BJ) (4 kJ/mol) and r²SCAN-D4 (17 kJ/mol), but every method's values are for the triplet."]}, "run_times": ["search over shapes, conformers and spins, with the learned potential OrbMol-v2 (29 atoms): 203 s on 16 vCPUs (AMD EPYC).", "ωB97X-D3(BJ) relaxations and vibrations, and single points in four functionals, in PySCF, 2 runs (24 to 29 atoms): 7,262 to 9,470 s each on 16 vCPUs (AMD EPYC).", "search over shapes, conformers and spins, with the learned potential OrbMol-v2, 3 runs (10 to 24 atoms): 25 to 182 s each on 4 vCPUs (AMD EPYC).", "ωB97X-D3(BJ) relaxations and vibrations, and single points in four functionals, in PySCF (10 atoms): 95 s on 4 vCPUs (AMD EPYC).", "ωB97X-D3(BJ) relaxations and vibrations, and single points in four functionals, in PySCF (15 atoms): 399 s on 8 vCPUs (AMD EPYC).", "search for a reaction's path, with the learned potential OrbMol-v2 (39 atoms): 2,406 s on 16 vCPUs (AMD EPYC).", "ωB97X-D3(BJ) single points along a path, in PySCF (39 atoms): 6,305 s on 32 vCPUs (AMD EPYC).", "ωB97X-D3(BJ) relaxation of a complex, its vibrations, and single points in four functionals, in PySCF (39 atoms): 18,624 s on 32 vCPUs (AMD EPYC).", "ωB97X-V relaxation of a complex, its vibrations, and single points in four functionals, in PySCF (39 atoms): 24,826 s on 32 vCPUs (AMD EPYC)."]}